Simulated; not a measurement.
{"reaction": "Rh(CH2CHCH2)3 + SiH2I2 → Rh(CH2CHCH2)2I + SiH2ICH2CHCH2", "what": "Exchange of ligands in the gas: CH2CHCH2 on Rh changes places with I on the Si of SiH2I2.", "abbreviations": {"CH2CHCH2": "allyl"}, "about": "One reaction of two uncharged molecules in the gas. The first is a precursor for atomic layer or chemical vapour deposition, a fragment of one or the product of its earlier exchanges, and the other a co-reactant, etchant, by-product or radical that it may meet. Such reactions run where doses overlap, and are only analogues of those on a surface. The reaction was listed by rule, so the same pair may react faster in another way, and its molecules may never have been made. Each is taken as a monomer, though some, such as BH3 and many of Al's, dimerise. Formulas show which atoms are joined, and no multiple bonds.", "method": {"program": "PySCF 2.15.1, in Gaussian basis sets with density fitting. Elements beyond Kr have scalar-relativistic core potentials, and lighter ones no relativity.", "search": "The learned potential OrbMol-v2 searched each molecule's shapes, conformers and spins. It sought the path from random guesses with the bonds half made, and by drawing the free molecules together, and followed each saddle down on both sides. Isomers of one complex are taken to interconvert freely.", "structures": "The lowest few forms of each molecule and the lowest path's saddles were relaxed in ωB97X-D3(BJ), in def2-TZVP with def2-SVP on C and H. So were that path's intermediates, and the reactants' complex and the deepest one where the potential binds them by over 34 kJ/mol, in one whole spin. That functional also gave the harmonic vibrations (by finite differences), the dipoles, the Mayer bond orders and the Hirshfeld charges, whose free atoms are spherical, spin-restricted Hartree–Fock ones.", "energies": "Single points on those structures in def2-TZVPD, with no counterpoise correction. ωB97M-V is the main method, and each molecule has the spin that is lowest in it. Open shells are unrestricted, and so is a singlet saddle, pair's complex or molecule with a partly filled d shell, where ωB97X-D3(BJ) finds that lower. Those states were tested for stability only in that functional, from which the others start. The d⁰ molecules of Cr, Ru and Os were tested too, unless a doubt says otherwise, but are taken as open shells only where all four functionals prefer that by 8 kJ/mol or more, since exact exchange favours it. Other singlet molecules are restricted and untested. r²SCAN has no exact exchange, and usually puts barriers too low. Spin–orbit coupling is left out, but for the levels of free O, OH and halogen atoms, which are from separate first-order PBE0 runs in our DFT code.", "thermal_terms": "Ideal gases at 1 bar, of rigid rotors with unscaled harmonic vibrations, each in one conformer. The entropy of modes under about 100 cm⁻¹ is damped by Grimme's formula. All the methods share these terms.", "rates": "Transition-state theory from the free reactants over each saddle, with Eckart's tunnelling. That is in series with their meeting, as hard spheres 5 Å across, and with the products' parting, by detailed balance with such a meeting (or for a single product, with its falling apart at kT/h). They're forward rates, in the limit of high pressure, with any complex in a steady state. An error of 10 kJ/mol changes one eightfold at 300 °C. The shared entropies' error can be tenfold too, and isn't in the spread."}, "known_errors": ["Against measurements on small molecules, ωB97M-V missed three of our five marks. Its reaction enthalpies are off by 7 kJ/mol on average (8%) in 27 cases with no transition metal, which passed, and by 20 (24%) in 14 with one, which missed. Its 16 rates of abstraction are off threefold on average, which passed. Its 12 other rates are off twentyfold, and their changes between like cases by 106%, which missed. The worst are its only two of transition metals: Ti(NMe2)4 with NH3 is ten million times too slow, for no known reason, and Fe(CO)4 with H2, which changes spin, 20,000 times too fast. Its 20 activation energies are off by 7 kJ/mol (42%), which missed. In that order CCSD(T), which lacks that Ti case, is off by 6%, 16%, elevenfold, eightfold and 21%. Four more cases have no calculated rate. Nearly all the rates are of silanes and germanes, and none is of Mo, W, Ru, Rh or Ir, nor of an exchange between centres, a silylation, an addition to an oxo or a transfer of O.", "In 47 random cases with a rate, most of them small, a separate search from other random starts gave one over ten times higher in 1 (2%), by 300,000 times, and over ten times lower in 2.", "DFT refines only the potential's lowest saddle for a stage, unless that fails. "], "molecules": {"Rh(CH2CHCH2)3": {"spin": "singlet", "reacting_bonds": ["Rh–C 2.13 Å, order 0.49; summed over that group's 3 donor atoms, 1.77"], "charges_e": ["Rh +0.39"], "dipole_D": 0.42, "symmetry_number": 1}, "SiH2I2": {"spin": "singlet", "reacting_bonds": ["Si–I 2.41 Å, order 1.18"], "charges_e": ["Si +0.24"], "dipole_D": 0.84, "symmetry_number": 2}, "Rh(CH2CHCH2)2I": {"spin": "singlet", "reacting_bonds": ["Rh–I 2.64 Å, order 0.83"], "charges_e": ["Rh +0.30"], "dipole_D": 6.06, "symmetry_number": 2}, "SiH2ICH2CHCH2": {"spin": "singlet", "reacting_bonds": ["Si–C 1.87 Å, order 1.06"], "charges_e": ["Si +0.29"], "dipole_D": 1.73, "symmetry_number": 1}}, "reaction_enthalpy_at_298_K_kJ_mol": {"ωB97M-V": -16.9, "PW6B95-D3(BJ)": -17.4, "PBE0-D3(BJ)": -15.0, "r²SCAN-D4": -6.6, "range": "10.8 kJ/mol, 77% of their mean size", "signs": "agree"}, "of_which_zero_point_kJ_mol": -1.7, "reaction_entropy_at_298_K_J_mol_K": 34.0, "ωB97M-V_reaction_free_energy_at_1_bar_kJ_mol": {"100 °C": -28.7, "200 °C": -30.8, "300 °C": -32.7, "400 °C": -34.4}, "paths": [{"whole_spin": "singlet", "tries": 256, "path": "The lowest found. A lower one may exist.", "stages": [{"saddle_between": "the reactants' complex and the products' complex, by descents on the potential, whose saddle is like this one", "imaginary_mode_cm-1": "45i", "enthalpy_over_the_free_reactants_at_298_K_kJ_mol": {"ωB97M-V": 19.0, "PW6B95-D3(BJ)": 16.9, "PBE0-D3(BJ)": 16.1, "r²SCAN-D4": 31.1, "range": "15.0 kJ/mol, 72% of their mean size", "signs": "agree"}, "of_which_zero_point_kJ_mol": 7.1, "entropy_at_298_K_J_mol_K": -192.2, "parting": ["Rh–C 2.30 Å, order 0.46; summed over that group's 3 donor atoms, 0.91", "Si–I 2.75 Å, order 0.67"], "forming": ["Rh–I 3.95 Å, order 0.07", "Si–C 1.90 Å, order 1.00"], "charge_on_the_first_reactants_atoms_e": 0.56, "structure_Å": "Rh 0.00 0.00 0.00; C 0.27 1.02 2.04; H 0.81 0.31 2.68; H 0.77 1.96 1.83; C -1.08 0.89 1.85; H -1.66 1.74 1.48; C -1.91 -0.25 2.37; H -2.59 0.16 3.12; H -1.28 -1.02 2.84; C 0.57 -1.43 -1.48; H -0.16 -2.22 -1.25; H 0.67 -1.16 -2.54; C 1.68 -1.23 -0.63; H 2.55 -0.69 -1.00; C 1.49 -1.38 0.76; H 2.28 -1.04 1.44; H 0.82 -2.17 1.14; C -1.45 0.88 -1.61; H -2.52 0.89 -1.40; H -1.09 0.30 -2.46; C -0.65 1.83 -0.99; H -1.11 2.57 -0.33; C 0.78 1.62 -0.98; H 1.26 1.27 -1.91; H 1.40 2.29 -0.39; I -1.67 -3.41 1.10; Si -3.08 -1.04 1.09; H -4.24 -1.76 1.61; H -2.75 -1.03 -0.34; I -4.45 1.22 0.77"}], "lowest_complexes_found": [{"what": "the products' complex", "enthalpy_over_the_free_reactants_at_298_K_kJ_mol": {"ωB97M-V": -66.9, "PW6B95-D3(BJ)": -60.8, "PBE0-D3(BJ)": -62.7, "r²SCAN-D4": -52.0, "range": "14.9 kJ/mol, 25% of their mean size", "signs": "agree"}, "entropy_at_298_K_J_mol_K": -174.5, "parting": ["Rh–C 2.32 Å, order 0.42; summed over that group's 3 donor atoms, 0.81", "Si–I 5.28 Å, order 0.00"], "forming": ["Rh–I 2.70 Å, order 0.76", "Si–C 1.87 Å, order 1.07"], "charge_on_the_first_reactants_atoms_e": 0.29}]}], "rates": {"°C": [100, 200, 300, 400], "log10_rate_constant_cm3_per_molecule_and_s": {"ωB97M-V": [-19.2, -18.6, -18.1, -17.8], "PW6B95-D3(BJ)": [-18.9, -18.4, -18.0, -17.7], "PBE0-D3(BJ)": [-18.8, -18.3, -17.9, -17.6], "r²SCAN-D4": [-20.9, -19.9, -19.2, -18.8], "range": [2.1, 1.6, 1.3, 1.2]}, "ωB97M-V_log10_chance_per_collision": [-9.5, -8.9, -8.5, -8.2], "ωB97M-V_limited_at_300_°C_by": "a saddle", "ωB97M-V_tunnelling_factor_at_the_highest_saddle": [1.0, 1.0, 1.0, 1.0]}, "run_times": ["search over shapes, conformers and spins, with the learned potential OrbMol-v2 (25 atoms): 241 s on 16 vCPUs (AMD EPYC).", "ωB97X-D3(BJ) relaxations and vibrations, and single points in four functionals, in PySCF, 3 runs (12 to 25 atoms): 286 to 2,402 s each on 8 vCPUs (AMD EPYC).", "search over shapes, conformers and spins, with the learned potential OrbMol-v2, 3 runs (5 to 18 atoms): 13 to 97 s each on 4 vCPUs (AMD EPYC, Intel Xeon).", "ωB97X-D3(BJ) relaxations and vibrations, and single points in four functionals, in PySCF (5 atoms): 118 s on 4 vCPUs (AMD EPYC).", "search for a reaction's path, with the learned potential OrbMol-v2, 2 runs (30 atoms): 2,166 to 2,480 s each on 16 vCPUs (AMD EPYC).", "ωB97X-D3(BJ) saddle search and vibrations, and single points in four functionals, in PySCF (30 atoms): 9,765 s on 16 vCPUs (AMD EPYC).", "ωB97X-D3(BJ) relaxation of a complex, its vibrations, and single points in four functionals, in PySCF (30 atoms): 6,584 s on 16 vCPUs (Intel Xeon)."]}